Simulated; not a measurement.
{"subject": "Diffusion of Zn in place of Ni, with one Ni vacancy, along the Σ5 (310)[001] symmetric tilt boundary of NiAl (CsCl type)", "series": ["Vacancies, alone or with a guest, diffusing along the Σ5 (310)[001] symmetric tilt boundary of NiAl (CsCl type), in which the moving element changes", "Diffusion of Zn in place of Ni, with one Ni vacancy, along grain boundaries of NiAl (CsCl type), in which the boundary changes"], "method": "Plane-wave PAW r²SCAN, at a cutoff of 480 eV, with no spin–orbit coupling, zero-point energy, tunnelling or entropy. The periodic cell has 168 sites and one defect, 8.6 Å from its images. Its size is fixed, as are the atoms at its second boundary, 13.1 Å away. The perfect crystal's cell has 128 sites, and meshes that are about as dense. A learned potential proposed the defect's forms and the hops between them, some of several atoms at once, within about 4.5 Å of the boundary. An optimiser of ours then relaxed on r²SCAN's forces the forms that might be lowest, and the forms and saddles of the lowest routes, aiming at 0.03 eV/Å, on 5 k-points and with a Gaussian smearing of 0.25 eV. Those runs had no spin. It passed by those of the host's hops that the potential, corrected by the case's DFT results, put about 0.3 eV or more under their route's top. For some lesser hop it found only a path that stays under the route's top, and no saddle. Hops in which atoms pass from site to site in a ring round the cell, or that take an antisite about half its width from the rest of the defect, were left out. Each relaxed hop was traced from end to end, in steps that move no atom by more than about 1 Å, so a short one may have no points but its ends and its top. No frequencies were calculated. Each energy is a single point on 28 k-points, with a search for lower electronic states, extrapolated from a smearing of 0.15 eV. There the program solves a few k-points and interpolates to the rest, and the search's trials take a coarser mesh. The other methods are such single points on r²SCAN's deciding structures, on 28 k-points, scaled to their own volume of NiAl: PBEsol (360 eV, lengths × 0.9993) and RPBE (360 eV, lengths × 1.0186). Lengths, charges and moments are r²SCAN's. A route is a chain of hops that carries Zn on without end, at least partly along the named direction, and its migration barrier is its highest point over that defect's lowest form. A guest and its vacancy or extra atom travel together, within about half the cell's width, so routes on which they part are left out. Of the host's atoms only Ni was sent from site to site, so forms and routes with antisites weren't sought, though any that turned up count. They could raise or lower the barrier. Each migration barrier counts from the lowest state in its own cell, so where the boundary binds the mover it can have a higher one than the crystal and still carry more.", "known_errors": "In random cases without a gap, a second search, twice as hard and on another potential, changed the easiest direction's value by 0.03 eV on average (2% of the mean value), and by over 0.1 eV in 4 of 32, and the other direction's by 0.02 eV on average (1% of the mean value), and by over 0.1 eV in 3 of 32. In tests, mostly of metals' grain boundaries, a new search in a cell of about twice the area changed the easiest direction's value by 0.15 eV on average (8% of the mean value), and by over 0.1 eV in 7 of 12, and the other direction's by 0.13 eV on average (6% of the mean value), and by over 0.1 eV in 3 of 11. One ordered boundary or interface at 0 K isn't a real one, which is more disordered and has many routes. ", "lab_check": "Too few measurements could be compared to pass or fail our migration barriers in conducting compounds. The mean error of r²SCAN was 1.56 eV for 3 loosely measured activation energies of guests in films of TiN (205% of their size, with all of ours too high). Such measurements disagree widely, and a film may have open gaps between its grains.", "clean_boundary": {"method": "r²SCAN", "crystal": "CsCl type", "sigma": 5, "disorientation_deg": 36.87, "energy_J_m2": 1.22, "excess_volume_A": 0.39, "work_of_separation_J_m2": 3.52, "roomiest_hole_radius_A": 2.18, "roomiest_hole_radius_in_the_bulk_A": 1.6, "repeat_in_coincidence_cells": 1, "found_by": "A search of 664 trials on interatomic potentials, ranked by the learned PET-MAD, varied the grains' slide, the boundary's number of atoms and its repeat, at the crystal's composition. r²SCAN relaxed the lowest candidates, and this is the lowest of those that ended soundly, or the simplest that ties with it."}, "doubts": ["At the boundary a lone Ni vacancy's lowest route passes through antisites in r²SCAN. Those weren't sought systematically beside the guest, so the guest's barrier may be too high, and its values don't compare with that vacancy's.", "Some of these results are doubtful; see the notes after them."], "in_the_perfect_crystal": [{"defect": "Zn in place of Ni, with one Ni vacancy", "searched": {"PET-MAD": {"starts": 20, "forms": 4, "paths": 13}, "r²SCAN": {"forms": 4, "paths": 2}}, "forms": [{"form": "A", "Zn": {"neighbours_A": {"Al": [2.54, 2.54, 2.54, 2.57, 2.57, 2.57, 2.59, 2.6], "Ni": [2.82, 2.82, 2.82, 2.88, 2.89, 2.89]}, "next_atom_beyond_those_A": 4.01, "Voronoi_volume_A3": 12.6, "from_the_nearest_Ni_site_A": 0.05, "Bader_charge_e": -1.04}, "emptiest_Ni_site_before_it_was_emptied": {"neighbours_A": {"Al": [2.48, 2.48, 2.48, 2.48, 2.48, 2.48, 2.48, 2.48], "Ni": [2.86, 2.86, 2.86, 2.86, 2.86, 2.86]}, "next_atom_beyond_those_A": 4.05, "Voronoi_volume_A3": 11.7}, "nearest_atom_to_that_site_now_A": 2.31, "Zn_to_that_A": 4.91, "over_the_lowest_form_eV": {"r²SCAN": 0.0}}, {"form": "B", "Zn": {"neighbours_A": {"Al": [2.55, 2.55, 2.56, 2.56, 2.56, 2.56, 2.57, 2.57], "Ni": [2.83, 2.84, 2.84, 2.84, 2.88, 2.88]}, "next_atom_beyond_those_A": 4.02, "Voronoi_volume_A3": 12.6, "from_the_nearest_Ni_site_A": 0.02, "Bader_charge_e": -0.98}, "emptiest_Ni_site_before_it_was_emptied": {"neighbours_A": {"Al": [2.48, 2.48, 2.48, 2.48, 2.48, 2.48, 2.48, 2.48], "Ni": [2.86, 2.86, 2.86, 2.86, 2.86, 2.86]}, "next_atom_beyond_those_A": 4.05, "Voronoi_volume_A3": 11.7}, "nearest_atom_to_that_site_now_A": 2.38, "Zn_to_that_A": 4.03, "over_the_lowest_form_eV": {"r²SCAN": 0.01}}, {"form": "C", "Zn": {"neighbours_A": {"Al": [2.56, 2.56, 2.56, 2.56, 2.56, 2.56, 2.56, 2.56], "Ni": [2.81, 2.82, 2.86, 2.86, 2.86, 2.86]}, "next_atom_beyond_those_A": 4.05, "Voronoi_volume_A3": 12.5, "from_the_nearest_Ni_site_A": 0.0, "Bader_charge_e": -1.05}, "emptiest_Ni_site_before_it_was_emptied": {"neighbours_A": {"Al": [2.48, 2.48, 2.48, 2.48, 2.48, 2.48, 2.48, 2.48], "Ni": [2.86, 2.86, 2.86, 2.86, 2.86, 2.86]}, "next_atom_beyond_those_A": 4.05, "Voronoi_volume_A3": 11.7}, "nearest_atom_to_that_site_now_A": 2.42, "Zn_to_that_A": 5.73, "over_the_lowest_form_eV": {"r²SCAN": 0.08}}, {"form": "D", "Zn": {"neighbours_A": {"Al": [2.55, 2.55, 2.55, 2.55, 2.56, 2.56, 2.57, 2.57], "Ni": [2.8, 2.83, 2.83, 2.83, 2.83]}, "next_atom_beyond_those_A": 4.03, "Voronoi_volume_A3": 12.7, "from_the_nearest_Ni_site_A": 0.04, "Bader_charge_e": -1.28}, "emptiest_Ni_site_before_it_was_emptied": {"neighbours_A": {"Al": [2.48, 2.48, 2.48, 2.48, 2.48, 2.48, 2.48, 2.48], "Ni": [2.86, 2.86, 2.86, 2.86, 2.86, 2.86]}, "next_atom_beyond_those_A": 4.05, "Voronoi_volume_A3": 11.7}, "nearest_atom_to_that_site_now_A": 2.43, "Zn_to_that_A": 2.9, "over_the_lowest_form_eV": {"r²SCAN": 0.14}}], "main_hops": [{"hop": 1, "between_forms": ["D", "D"], "atoms_that_move_A": [["Zn", 2.94]], "Zn_at_the_top": {"neighbours_A": {"Al": [2.32, 2.33, 2.35, 2.36]}, "next_atom_beyond_those_A": 3.13, "Voronoi_volume_A3": 16.2}, "top_over_its_two_ends_eV": {"r²SCAN": [2.11, 2.11]}, "top_over_the_lowest_form_eV": {"r²SCAN": 2.25}}, {"hop": 2, "between_forms": ["B", "D"], "atoms_that_move_A": [["Ni", 2.95]], "Ni_at_the_top": {"neighbours_A": {"Al": [2.19, 2.22, 2.3, 2.34]}, "next_atom_beyond_those_A": 2.9, "Voronoi_volume_A3": 15.2}, "top_over_its_two_ends_eV": {"r²SCAN": [2.82, 2.69]}, "top_over_the_lowest_form_eV": {"r²SCAN": 2.83}}], "lowest_route_in_any_direction": {"hops_in_a_repeat": 5, "repeat_A": 2.86, "highest_hop": 2, "migration_barrier_eV": {"r²SCAN": 2.83, "PBEsol": 2.68, "RPBE": 2.41}}}], "at_the_boundary": [{"defect": "Zn in place of Ni, with one Ni vacancy", "searched": {"PET-MAD": {"starts": 91, "forms": 108, "paths": 310}, "r²SCAN": {"forms": 22, "paths": 16, "further_tops_looked_at": 1}}, "forms": [{"form": "A", "Zn": {"height_A": 0.0, "neighbours_A": {"Ni": [2.53, 2.83, 2.83], "Al": [2.6, 2.67, 2.67, 2.82, 2.89, 2.89]}, "next_atom_beyond_those_A": 3.28, "Voronoi_volume_A3": 16.9, "from_the_nearest_Ni_site_A": 1.28}, "emptiest_Ni_site_before_it_was_emptied": {"height_A": 1.18, "neighbours_A": {"Ni": [2.36, 2.74, 2.75, 2.86, 2.86], "Al": [2.41, 2.41, 2.44, 2.44, 2.59, 2.59]}, "next_atom_beyond_those_A": 3.1, "Voronoi_volume_A3": 12.6}, "nearest_atom_to_that_site_now_A": 1.28, "Zn_to_that_A": 1.28, "over_the_lowest_form_eV": {"r²SCAN": 0.0}}, {"form": "B", "Zn": {"height_A": 1.0, "neighbours_A": {"Ni": [2.29, 2.81, 2.82, 2.83, 2.87, 2.91], "Al": [2.56, 2.56, 2.59, 2.61, 2.71, 2.72]}, "next_atom_beyond_those_A": 3.5, "Voronoi_volume_A3": 13.7, "from_the_nearest_Ni_site_A": 0.23}, "emptiest_Ni_site_before_it_was_emptied": {"height_A": 1.18, "neighbours_A": {"Ni": [2.36, 2.74, 2.75, 2.86, 2.86], "Al": [2.41, 2.41, 2.44, 2.44, 2.59, 2.59]}, "next_atom_beyond_those_A": 3.1, "Voronoi_volume_A3": 12.6}, "nearest_atom_to_that_site_now_A": 2.2, "Zn_to_that_A": 3.6, "over_the_lowest_form_eV": {"r²SCAN": 0.5}}, {"form": "C", "Zn": {"height_A": 1.05, "neighbours_A": {"Ni": [2.32, 2.76, 2.83, 2.84, 2.85, 2.95], "Al": [2.55, 2.56, 2.59, 2.6, 2.65, 2.69]}, "next_atom_beyond_those_A": 3.64, "Voronoi_volume_A3": 13.7, "from_the_nearest_Ni_site_A": 0.16}, "emptiest_Ni_site_before_it_was_emptied": {"height_A": 2.01, "neighbours_A": {"Al": [2.45, 2.45, 2.46, 2.46, 2.52, 2.52, 2.6, 2.6], "Ni": [2.75, 2.85, 2.86, 2.86, 2.96]}, "next_atom_beyond_those_A": 3.97, "Voronoi_volume_A3": 12.3}, "nearest_atom_to_that_site_now_A": 2.33, "Zn_to_that_A": 4.06, "over_the_lowest_form_eV": {"r²SCAN": 0.6}}, {"form": "D", "Zn": {"height_A": 1.93, "neighbours_A": {"Al": [2.53, 2.54, 2.57, 2.57, 2.63, 2.65, 2.65, 2.67], "Ni": [2.59, 2.83, 2.84, 2.86, 3.08]}, "next_atom_beyond_those_A": 3.87, "Voronoi_volume_A3": 13.3, "from_the_nearest_Ni_site_A": 0.08}, "emptiest_Ni_site_before_it_was_emptied": {"height_A": 1.18, "neighbours_A": {"Ni": [2.36, 2.74, 2.75, 2.86, 2.86], "Al": [2.41, 2.41, 2.44, 2.44, 2.59, 2.59]}, "next_atom_beyond_those_A": 3.1, "Voronoi_volume_A3": 12.6}, "nearest_atom_to_that_site_now_A": 2.2, "Zn_to_that_A": 3.94, "over_the_lowest_form_eV": {"r²SCAN": 0.95}}, {"form": "E", "Zn": {"height_A": 1.89, "neighbours_A": {"Al": [2.55, 2.55, 2.56, 2.56, 2.64, 2.64, 2.67, 2.67], "Ni": [2.58, 2.85, 2.85, 2.92, 3.04]}, "next_atom_beyond_those_A": 3.92, "Voronoi_volume_A3": 13.4, "from_the_nearest_Ni_site_A": 0.13}, "emptiest_Ni_site_before_it_was_emptied": {"height_A": 2.01, "neighbours_A": {"Al": [2.45, 2.45, 2.46, 2.46, 2.52, 2.52, 2.6, 2.6], "Ni": [2.75, 2.85, 2.86, 2.86, 2.96]}, "next_atom_beyond_those_A": 3.97, "Voronoi_volume_A3": 12.3}, "nearest_atom_to_that_site_now_A": 2.38, "Zn_to_that_A": 3.9, "over_the_lowest_form_eV": {"r²SCAN": 1.03}}, {"form": "F", "Zn": {"height_A": 1.91, "neighbours_A": {"Al": [2.55, 2.55, 2.56, 2.56, 2.66, 2.66, 2.66, 2.66], "Ni": [2.6, 2.83, 2.83, 2.91, 3.04]}, "next_atom_beyond_those_A": 3.94, "Voronoi_volume_A3": 13.4, "from_the_nearest_Ni_site_A": 0.1}, "emptiest_Ni_site_before_it_was_emptied": {"height_A": 0.0, "neighbours_A": {"Al": [2.55, 2.55, 2.55, 2.55, 2.56, 2.56, 2.56, 2.56], "Ni": [2.86, 2.86, 3.06, 3.06, 3.1, 3.1]}, "next_atom_beyond_those_A": 4.09, "Voronoi_volume_A3": 13.4}, "nearest_atom_to_that_site_now_A": 2.51, "Zn_to_that_A": 4.04, "over_the_lowest_form_eV": {"r²SCAN": 1.25}}], "main_hops": [{"hop": 1, "between_forms": ["A", "B"], "atoms_that_move_A": [["Ni", 2.93], ["Zn", 1.08]], "Zn_at_the_top": {"height_A": 0.16, "neighbours_A": {"Ni": [2.24, 2.34, 2.39, 2.46, 2.71], "Al": [2.38, 2.51, 2.62]}, "next_atom_beyond_those_A": 3.02, "Voronoi_volume_A3": 12.8}, "top_over_its_two_ends_eV": {"r²SCAN": [1.47, 0.97]}, "top_over_the_lowest_form_eV": {"r²SCAN": 1.47}}, {"hop": 2, "between_forms": ["C", "D"], "atoms_that_move_A": [["Zn", 4.03]], "Zn_at_the_top": {"height_A": 1.18, "neighbours_A": {"Al": [2.3, 2.32, 2.52, 2.62], "Ni": [2.33, 2.53, 2.69]}, "next_atom_beyond_those_A": 3.26, "Voronoi_volume_A3": 15.3}, "top_over_its_two_ends_eV": {"r²SCAN": [2.53, 2.17]}, "top_over_the_lowest_form_eV": {"r²SCAN": 3.12}}, {"hop": 3, "between_forms": ["E", "F"], "atoms_that_move_A": [["Ni", 4.02]], "Ni_at_the_top": {"height_A": 0.11, "neighbours_A": {"Al": [2.17, 2.17, 2.2, 2.2], "Zn": [2.46]}, "next_atom_beyond_those_A": 2.86, "Voronoi_volume_A3": 13.9}, "top_over_its_two_ends_eV": {"r²SCAN": [2.45, 2.23]}, "top_over_the_lowest_form_eV": {"r²SCAN": 3.48}}], "lowest_route_along_[001]": {"hops_in_a_repeat": 3, "repeat_A": {"[001]": 2.86, "[1-30]": 0.0}, "highest_hop": 1, "migration_barrier_eV": {"r²SCAN": 1.47, "PBEsol": 1.46, "RPBE": 1.36}}, "lowest_route_along_[1-30]": {"hops_in_a_repeat": 20, "repeat_A": {"[001]": 2.86, "[1-30]": 9.06}, "highest_hop": 3, "migration_barrier_eV": {"r²SCAN": 3.48, "PBEsol": 3.5, "RPBE": 3.2}}}], "result": {"in the perfect crystal": {"migration_barrier_eV": {"r²SCAN": 2.83, "PBEsol": 2.68, "RPBE": 2.41}}, "along [001]": {"migration_barrier_eV": {"r²SCAN": 1.47, "PBEsol": 1.46, "RPBE": 1.36}}, "along [1-30]": {"migration_barrier_eV": {"r²SCAN": 3.48, "PBEsol": 3.5, "RPBE": 3.2}}, "segregation_energy_eV_negative_if_bound": {"r²SCAN": -1.13, "PBEsol": -1.17, "RPBE": -1.12}, "easiest_top_over_the_lowest_state_in_the_perfect_crystal_eV": {"r²SCAN": 0.35, "PBEsol": 0.29, "RPBE": 0.24}, "easiest_direction_less_the_perfect_crystal_eV": {"r²SCAN": -1.36, "PBEsol": -1.21, "RPBE": -1.05}, "agreement": "The methods agree on the sign. In r²SCAN, PBEsol and RPBE the migration barrier is lower along the boundary. They span 0.31 eV, or 23% of the largest.", "with_the_segregation_energy_counted": {"about": "That difference plus the segregation energy is the change in the activation energy of the flux that this defect carries, while it's dilute and in equilibrium with the perfect crystal. A strongly bound one soon fills its sites, and then gains less. Another defect may carry more.", "easiest_direction_less_the_perfect_crystal_eV": {"r²SCAN": -2.48, "PBEsol": -2.38, "RPBE": -2.17}, "agreement": "The methods agree on the sign. In r²SCAN, PBEsol and RPBE that flux has a lower activation energy along the boundary. They span 0.31 eV, or 13% of the largest."}, "log10_rates": {"about": "The common logarithm of (kT/h) exp(−E/kT), per second, with that migration barrier as E. The prefactor is assumed, and entropies and correlation are left out, so it may be off by a few powers of ten. It's for a defect that is already there.", "at_100_C": {"easiest direction": {"r²SCAN": -7.0, "PBEsol": -6.8, "RPBE": -5.5, "spread": 1.5}, "perfect crystal": {"r²SCAN": -25.3, "PBEsol": -23.3, "RPBE": -19.7, "spread": 5.6}}, "at_400_C": {"easiest direction": {"r²SCAN": 2.1, "PBEsol": 2.2, "RPBE": 3.0, "spread": 0.9}, "perfect crystal": {"r²SCAN": -8.0, "PBEsol": -6.9, "RPBE": -4.9, "spread": 3.1}}}}, "structures": {"of": "Zn in place of Ni, with one Ni vacancy, at the boundary, relaxed in r²SCAN", "cell_A": [[8.5913, 0.0, 0.0], [0.0, 9.056, 0.0], [0.0, 0.0, 26.1439]], "boundary_at_z_A": 13.07, "symbols": "Al Al Al Al Al Al Al Al Al Al Al Al Al Al Al Ni Ni Ni Ni Ni Ni Ni Ni Ni Al Al Al Al Al Al Al Al Al Al Al Al Al Al Al Al Al Al Al Al Al Al Al Al Al Al Al Al Al Al Al Al Al Al Al Al Al Al Al Al Al Al Al Al Al Al Al Al Al Al Al Al Al Al Al Al Al Al Al Al Al Al Al Al Al Al Al Al Al Ni Ni Ni Ni Ni Ni Ni Ni Ni Ni Ni Ni Ni Ni Ni Ni Ni Ni Ni Ni Ni Ni Ni Ni Ni Ni Ni Ni Ni Ni Ni Ni Ni Ni Ni Ni Ni Ni Ni Ni Ni Ni Ni Ni Ni Ni Ni Ni Ni Ni Ni Ni Ni Ni Ni Ni Ni Ni Ni Ni Ni Ni Ni Ni Ni Ni Ni Ni Ni Ni Ni Ni Ni Zn", "lowest_form_A": [[1.43, 5.4, 0.0], [1.43, 2.71, 1.27], [1.43, 0.0, 1.85], [1.43, 0.0, 24.29], [1.43, 2.71, 24.87], [4.3, 5.4, 0.0], [4.3, 2.71, 1.27], [4.3, 0.0, 1.85], [4.3, 0.0, 24.29], [4.3, 2.71, 24.87], [7.16, 5.4, 0.0], [7.16, 2.71, 1.27], [7.16, 0.0, 1.85], [7.16, 0.0, 24.29], [7.16, 2.71, 24.87], [0.0, 1.01, 0.0], [0.0, 7.2, 1.18], [0.0, 7.2, 24.96], [2.86, 1.01, 0.0], [2.86, 7.2, 1.18], [2.86, 7.2, 24.96], [5.73, 1.01, 0.0], [5.73, 7.2, 1.18], [5.73, 7.2, 24.96], [1.43, 6.34, 2.92], [1.43, 3.62, 3.86], [1.44, 0.9, 4.74], [1.44, 7.26, 5.59], [1.43, 4.52, 6.55], [1.43, 1.79, 7.49], [1.44, 8.16, 8.32], [1.44, 5.44, 9.21], [1.39, 2.69, 10.23], [1.44, 9.03, 11.17], [1.45, 6.36, 11.79], [1.47, 3.8, 13.07], [1.45, 6.36, 14.35], [1.44, 9.03, 14.98], [1.39, 2.69, 15.92], [1.44, 5.44, 16.93], [1.44, 8.16, 17.82], [1.44, 1.79, 18.66], [1.43, 4.52, 19.59], [1.44, 7.26, 20.55], [1.44, 0.9, 21.41], [1.43, 3.62, 22.29], [1.43, 6.34, 23.22], [4.3, 6.34, 2.92], [4.3, 3.62, 3.86], [4.3, 0.89, 4.74], [4.3, 7.27, 5.59], [4.3, 4.52, 6.55], [4.3, 1.79, 7.5], [4.3, 8.18, 8.33], [4.3, 5.43, 9.22], [4.29, 2.72, 10.16], [4.3, 9.05, 11.21], [4.3, 6.34, 11.8], [4.3, 3.68, 13.07], [4.3, 6.34, 14.35], [4.3, 9.05, 14.93], [4.29, 2.72, 15.98], [4.31, 5.43, 16.92], [4.3, 8.18, 17.81], [4.3, 1.79, 18.65], [4.3, 4.52, 19.59], [4.3, 7.27, 20.56], [4.3, 0.89, 21.4], [4.3, 3.62, 22.29], [4.3, 6.34, 23.23], [7.16, 6.34, 2.92], [7.16, 3.62, 3.86], [7.16, 0.9, 4.74], [7.16, 7.26, 5.59], [7.16, 4.52, 6.55], [7.16, 1.79, 7.49], [7.16, 8.16, 8.33], [7.15, 5.44, 9.22], [7.2, 2.69, 10.24], [7.18, 9.08, 11.25], [7.15, 6.36, 11.8], [7.18, 3.7, 13.07], [7.15, 6.36, 14.35], [7.18, 9.08, 14.9], [7.2, 2.69, 15.91], [7.16, 5.44, 16.93], [7.16, 8.16, 17.82], [7.16, 1.79, 18.66], [7.16, 4.52, 19.59], [7.16, 7.26, 20.56], [7.16, 0.9, 21.41], [7.16, 3.62, 22.29], [7.16, 6.34, 23.23], [0.0, 4.57, 2.01], [0.0, 1.77, 2.96], [0.0, 8.18, 3.75], [0.0, 5.44, 4.74], [0.0, 2.7, 5.69], [0.0, 0.0, 6.52], [-0.0, 6.36, 7.39], [-0.0, 3.59, 8.4], [-0.01, 0.86, 9.31], [-0.01, 7.3, 10.11], [0.0, 4.55, 11.02], [0.02, 8.01, 13.07], [0.0, 4.55, 15.12], [-0.01, 7.3, 16.04], [-0.0, 0.86, 16.84], [-0.0, 3.59, 17.75], [0.0, 6.36, 18.76], [0.0, 0.0, 19.62], [0.0, 2.7, 20.45], [0.0, 5.44, 21.41], [0.0, 8.18, 22.4], [0.0, 1.77, 23.18], [0.0, 4.57, 24.13], [2.86, 4.57, 2.01], [2.86, 1.77, 2.97], [2.87, 8.18, 3.74], [2.87, 5.44, 4.74], [2.87, 2.7, 5.69], [2.87, 0.0, 6.53], [2.87, 6.36, 7.39], [2.85, 3.6, 8.37], [2.85, 0.9, 9.35], [2.88, 7.28, 10.09], [2.85, 4.48, 11.06], [2.86, 1.85, 11.91], [2.87, 8.07, 13.07], [2.86, 1.85, 14.24], [2.86, 4.48, 15.09], [2.88, 7.28, 16.06], [2.85, 0.9, 16.79], [2.86, 3.6, 17.78], [2.87, 6.36, 18.75], [2.87, 0.0, 19.61], [2.87, 2.7, 20.46], [2.87, 5.43, 21.41], [2.87, 8.18, 22.41], [2.86, 1.77, 23.18], [2.86, 4.57, 24.13], [5.73, 4.57, 2.01], [5.73, 1.77, 2.97], [5.73, 8.18, 3.74], [5.73, 5.43, 4.74], [5.73, 2.7, 5.69], [5.73, 0.0, 6.53], [5.72, 6.36, 7.39], [5.74, 3.6, 8.37], [5.75, 0.9, 9.37], [5.73, 7.3, 10.1], [5.75, 4.47, 11.07], [5.69, 1.86, 11.91], [5.72, 8.07, 13.07], [5.69, 1.86, 14.24], [5.75, 4.47, 15.08], [5.73, 7.3, 16.04], [5.75, 0.9, 16.78], [5.74, 3.6, 17.77], [5.72, 6.36, 18.76], [5.73, 0.0, 19.61], [5.73, 2.7, 20.46], [5.73, 5.43, 21.41], [5.73, 8.18, 22.41], [5.73, 1.77, 23.18], [5.73, 4.57, 24.13], [0.31, 1.47, 13.07]], "top_of_the_easiest_route_A": [[1.43, 5.4, 0.0], [1.43, 2.71, 1.27], [1.43, 0.0, 1.85], [1.43, 0.0, 24.29], [1.43, 2.71, 24.87], [4.3, 5.4, 0.0], [4.3, 2.71, 1.27], [4.3, 0.0, 1.85], [4.3, 0.0, 24.29], [4.3, 2.71, 24.87], [7.16, 5.4, 0.0], [7.16, 2.71, 1.27], [7.16, 0.0, 1.85], [7.16, 0.0, 24.29], [7.16, 2.71, 24.87], [0.0, 1.01, 0.0], [0.0, 7.2, 1.18], [0.0, 7.2, 24.96], [2.86, 1.01, 0.0], [2.86, 7.2, 1.18], [2.86, 7.2, 24.96], [5.73, 1.01, 0.0], [5.73, 7.2, 1.18], [5.73, 7.2, 24.96], [1.42, 6.34, 2.92], [1.42, 3.62, 3.85], [1.41, 0.9, 4.72], [1.41, 7.27, 5.58], [1.4, 4.52, 6.55], [1.41, 1.8, 7.48], [1.42, 8.17, 8.31], [1.42, 5.46, 9.21], [1.38, 2.71, 10.31], [1.33, 9.18, 11.36], [1.41, 6.41, 11.81], [1.5, 3.88, 13.02], [1.48, 6.34, 14.37], [1.52, 8.96, 15.05], [1.52, 2.67, 15.96], [1.46, 5.41, 16.94], [1.47, 8.13, 17.85], [1.47, 1.77, 18.68], [1.45, 4.5, 19.6], [1.46, 7.24, 20.56], [1.45, 0.89, 21.42], [1.45, 3.61, 22.29], [1.44, 6.33, 23.23], [4.29, 6.34, 2.92], [4.28, 3.62, 3.85], [4.28, 0.9, 4.73], [4.28, 7.27, 5.58], [4.27, 4.52, 6.55], [4.24, 1.8, 7.48], [4.24, 8.19, 8.32], [4.24, 5.44, 9.21], [4.21, 2.74, 10.18], [4.22, 9.07, 11.22], [4.28, 6.38, 11.8], [4.32, 3.72, 13.08], [4.36, 6.37, 14.35], [4.3, 9.06, 14.95], [4.29, 2.7, 15.96], [4.35, 5.41, 16.94], [4.35, 8.14, 17.85], [4.34, 1.78, 18.68], [4.33, 4.5, 19.6], [4.32, 7.25, 20.56], [4.32, 0.89, 21.42], [4.31, 3.61, 22.29], [4.3, 6.33, 23.23], [7.15, 6.34, 2.92], [7.15, 3.62, 3.86], [7.14, 0.9, 4.74], [7.13, 7.27, 5.59], [7.14, 4.52, 6.56], [7.14, 1.8, 7.49], [7.12, 8.17, 8.3], [7.13, 5.45, 9.2], [7.17, 2.69, 10.24], [7.04, 8.98, 10.94], [7.12, 6.4, 11.79], [7.18, 3.75, 13.04], [7.19, 6.33, 14.36], [7.19, 9.0, 15.08], [7.26, 2.66, 15.89], [7.21, 5.39, 16.92], [7.19, 8.16, 17.84], [7.19, 1.77, 18.66], [7.19, 4.5, 19.59], [7.18, 7.25, 20.56], [7.18, 0.88, 21.42], [7.18, 3.61, 22.3], [7.17, 6.33, 23.23], [-0.01, 4.57, 2.01], [-0.01, 1.77, 2.96], [-0.02, 8.18, 3.74], [-0.02, 5.44, 4.74], [-0.02, 2.7, 5.69], [-0.02, 0.01, 6.52], [-0.02, 6.37, 7.38], [-0.02, 3.59, 8.42], [0.03, 0.88, 9.3], [0.01, 7.31, 10.08], [-0.04, 4.59, 11.0], [0.02, 8.02, 13.16], [0.08, 4.43, 15.05], [0.02, 7.26, 16.08], [0.07, 0.87, 16.84], [0.03, 3.55, 17.75], [0.02, 6.33, 18.76], [0.02, -0.02, 19.65], [0.02, 2.68, 20.47], [0.02, 5.42, 21.41], [0.01, 8.17, 22.4], [0.01, 1.76, 23.18], [0.01, 4.57, 24.14], [2.86, 4.57, 2.01], [2.86, 1.77, 2.96], [2.85, 8.18, 3.73], [2.85, 5.43, 4.73], [2.84, 2.7, 5.68], [2.84, 0.0, 6.49], [2.84, 6.36, 7.37], [2.8, 3.61, 8.39], [2.78, 0.9, 9.38], [2.83, 7.34, 10.12], [2.83, 4.52, 11.05], [2.88, 1.9, 12.12], [2.88, 8.05, 13.08], [0.87, 1.79, 13.86], [2.92, 4.54, 15.14], [2.94, 7.26, 16.08], [2.92, 0.84, 16.88], [2.9, 3.58, 17.78], [2.9, 6.33, 18.76], [2.89, -0.02, 19.64], [2.89, 2.69, 20.47], [2.88, 5.42, 21.41], [2.88, 8.17, 22.4], [2.87, 1.77, 23.18], [2.87, 4.57, 24.14], [5.72, 4.57, 2.01], [5.72, 1.77, 2.96], [5.72, 8.18, 3.73], [5.71, 5.44, 4.74], [5.71, 2.71, 5.69], [5.69, 0.02, 6.53], [5.69, 6.36, 7.39], [5.7, 3.6, 8.38], [5.63, 0.94, 9.3], [5.65, 7.26, 10.04], [5.72, 4.51, 11.04], [5.58, 1.89, 11.86], [5.76, 8.17, 13.07], [5.69, 1.86, 14.25], [5.76, 4.44, 15.07], [5.76, 7.24, 16.09], [5.74, 0.9, 16.79], [5.78, 3.58, 17.77], [5.77, 6.33, 18.76], [5.76, -0.01, 19.64], [5.76, 2.68, 20.47], [5.75, 5.42, 21.41], [5.74, 8.17, 22.41], [5.74, 1.77, 23.18], [5.74, 4.57, 24.14], [-1.05, 1.16, 12.91]]}, "notes_on_the_results": {"doubts": ["For Zn in place of Ni, with one Ni vacancy, at the boundary: its route along [1-30] passes a form with an atom on another element's site, and such routes weren't sought systematically."]}, "run_times": ["search for forms and paths on the learned potential PET-MAD, 2 runs (167 atoms): 33 to 3,521 s each on 16 vCPUs (AMD EPYC, AMD EPYC 9755).", "force constants on the learned potential PET-MAD, from which DFT's optimiser starts, 11 runs (167 atoms): 34 to 352 s each on 8 vCPUs (AMD EPYC 9755, Intel Xeon).", "r²SCAN relaxations of forms, paths and saddles in the DFT code, 13 runs (167 atoms): 9 to 127 s each on one H100.", "search for forms and paths on the learned potential PET-MAD, 12 runs (127 to 167 atoms): 2 to 218 s each on 8 vCPUs (AMD EPYC, AMD EPYC 9755, Intel Xeon).", "r²SCAN single point, with a search for lower electronic states, in the DFT code, 15 runs (127 to 167 atoms): 33 to 54 s each on one H100.", "PBEsol stresses of the perfect crystal, for its lattice, in the DFT code (2 atoms): 5 s on 16 vCPUs (AMD EPYC).", "PBEsol single point, with a search for lower electronic states, in the DFT code, 6 runs (127 to 167 atoms): 17 to 23 s each on one H100.", "RPBE stresses of the perfect crystal, for its lattice, in the DFT code (2 atoms): 7 s on 16 vCPUs (AMD EPYC).", "RPBE single point, with a search for lower electronic states, in the DFT code, 7 runs (127 to 167 atoms): 18 to 33 s each on one H100.", "r²SCAN single point, with a search for lower electronic states, in the DFT code, 2 runs (128 to 168 atoms): 32 to 44 s each on one H200.", "PBEsol single point, with a search for lower electronic states, in the DFT code, 2 runs (128 to 168 atoms): 24 to 25 s each on one H200.", "RPBE single point, with a search for lower electronic states, in the DFT code (168 atoms): 22 s on one H200.", "r²SCAN relaxations of forms, paths and saddles in the DFT code, 5 runs (127 atoms): 229 to 624 s each on 8 vCPUs (AMD EPYC 9755)."]}